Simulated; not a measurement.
{"material": "P4₂/mnm SnO₂(100) on P-31m CaSb₂O₆(11-20)", "family": "junctions of semiconductors and insulators", "design": {"substrate": "CaSb2O6", "film": "SnO2", "fit": 1}, "method": "One abrupt interface between two stoichiometric slabs in vacuum, at 0 K, with the film strained to the substrate. Indices are on the axes of each space group's standard setting. Each crystal was relaxed beforehand in r²SCAN+rVV10 in VASP. The learned potential PET-MAD ranked its faces and endings, and with D3 chose the arrangement, and but for magnetic metals and some other magnets set the film's thinning and inner displacements and each slab's far face, which DFT holds as they are. r²SCAN+rVV10 in our DFT code (PAW, 480 eV, dipole correction) relaxed up to 6 Å on each side of the interface, and the same atoms of each slab alone, for up to three pairs of endings. The values are those of the pair with the highest work of separation less the cost of its two cuts, which is the potential's less what the bare slabs gain in DFT. Band edges are those of the unstrained bulk crystals in HSE06, plus any spin–orbit shift from r²SCAN in VASP, lined up by the atoms' potentials in each slab's middle, and followed to the interface along any field there.", "check_against_measurements": {"summary": "The valence offsets were compared with published measurements on 103 pairs, whatever face was measured, and the conduction offsets on 40, many of them derived from measured gaps. They were 0.91 and 0.93 eV off (root mean square). Half of the valence offsets were within 0.38 eV, but 19 missed by over 1 eV, and the worst by 3.9 eV. Sorted afterwards, those with a face that is said to be made neutral by a partly filled plane, or with a warning of a field, did no better than predicting no change, and those with a gap of over 6 eV were about 1.2 eV off. The work and the dipole are unchecked. About a fifth of the library was added after this comparison: most of its magnets, ordered alloys and semimetals, every crystal of over 24 atoms, and those with Pr, Nd or a noble gas.", "properties": {"valence offset": {"bar": "missed, with a mean error in a change of 0.92 eV, against a bar of 0.35 and 1.76 for predicting no change", "least_change_taken_as_resolved": "0.95 eV"}, "conduction offset": {"bar": "missed, with a mean error in a change of 0.70 eV, against a bar of 0.35 and 1.42 for predicting no change", "least_change_taken_as_resolved": "0.95 eV"}}}, "warnings": ["Nothing tests how far the two crystals would react in time, or whether this interface could be grown. Other faces, endings or oxygen contents can give very different values."], "caution": "Some of these results are doubtful; see the notes after them.", "substrate": {"formula": "CaSb2O6", "space_group": "P-31m", "lattice_lengths_A": [5.253, 5.253, 4.989], "face": "(11-20)", "cells_in_the_ending": 1, "outer_planes_before_relaxing": "O₃, CaSb₂ at 1.0 Å, O₃ at 1.8 Å, O₃ at 2.7 Å", "on_the_relaxed_bare_face": "each element's outermost atom lies at a depth of 0.0 Å for O, 0.9 Å for Ca and 1.0 Å for Sb", "hse06_gap_eV": 4.8, "r2scan_rvv10_gap_without_spin_orbit_coupling_eV": 3.64, "spin_orbit_coupling_included": true, "bare_ionisation_energy_eV": 9.18, "bare_electron_affinity_eV": 4.37}, "film": {"formula": "SnO2", "space_group": "P4_2/mnm", "lattice_lengths_A": [4.752, 4.752, 3.205], "face": "(100)", "cells_in_the_ending": 1, "outer_planes_before_relaxing": "O, Sn at 0.9 Å, O at 1.8 Å, O at 2.4 Å", "on_the_relaxed_bare_face": "each element's outermost atom lies at a depth of 0.0 Å for O and 1.0 Å for Sn", "note": "The lattice lengths are the unstrained crystal's, and the bare levels the strained film's.", "hse06_gap_eV": 2.85, "r2scan_rvv10_gap_without_spin_orbit_coupling_eV": 1.75, "spin_orbit_coupling_included": true, "bare_ionisation_energy_eV": 9.04, "bare_electron_affinity_eV": 6.19}, "fit": "6 cells of SnO₂(100) on 2 of CaSb₂O₆(11-20), with [010] along [1-100], in 90.8 Å² and 270 atoms; the film is strained by +3.8% and −4.3% in the plane and +0.8% along its normal", "values": {"valence_offset_eV": 0.07, "conduction_offset_eV": -1.89, "work_of_separation_J_per_m2": 1.63, "shortest_distance_across_A": 1.92, "interface_dipole_eV": -0.07, "alignment": "between types I and II, as the two valence edges are nearly level"}, "standard_errors": {}, "definitions": {"valence_offset_eV": "The film's valence edge less the substrate's.", "conduction_offset_eV": "The film's conduction edge less the substrate's.", "work_of_separation_J_per_m2": "The energy to part the interface into two relaxed slabs, with the film still strained.", "shortest_distance_across_A": "The shortest distance between an atom of the substrate and one of the film.", "interface_dipole_eV": "How far joining raises the film's levels against the substrate's, from where a common vacuum level puts them."}, "search": ["the learned potential PET-MAD, with D3's dispersion, relaxed 32 placings, and has a work of separation of 1.58 J/m² for this one", "CaSb₂O₆ ends, before relaxing and in one cell of its face, in O₃, CaSb₂ at 1.0 Å, O₃ at 1.8 Å, O₃ at 2.7 Å", "SnO₂ ends, before relaxing and in one cell of its face, in O, Sn at 0.9 Å, O at 1.8 Å, O at 2.4 Å"], "other_endings": [], "bonding": "shortest distance across 1.92 Å (O–Sb, the film's atom first); contacts within 1.17 times their covalent radii and 0.7 Å of both atoms' shortest: O–Sb 3.3 per nm² at 1.92–2.07 Å, Sn–O 4.4 per nm² at 2.00–2.11 Å, O–Ca 2.2 per nm² at 2.32–2.44 Å", "structure": {"cell_A": [[0.0, 9.098, 0.0], [-9.979, 0.0, 0.0], [0.0, 0.0, 51.2]], "symbols": "O O O Ca Sb Sb O O O O O O Ca Sb Sb O O O O O O Ca Sb Sb O O O O O O Ca Sb Sb O O O O O O Ca Sb Sb O O O O O O Ca Sb Sb O O O O O O Ca Sb Sb O O O O O O Ca Sb Sb O O O O O O Ca Sb Sb O O O O O O Ca Sb Sb O O O O O O Ca Sb Sb O O O O O O Ca Sb Sb O O O O O O Ca Sb Sb O O O O O O Ca Sb Sb O O O O Sn O O Sn O O Sn O O Sn O O Sn O O Sn O O Sn O O Sn O O Sn O O Sn O O Sn O O Sn O O Sn O O Sn O O Sn O O Sn O O Sn O O Sn O O Sn O O Sn O O Sn O O Sn O O Sn O O Sn O O Sn O O Sn O O Sn O O Sn O O Sn O O Sn O O Sn O O Sn O O Sn O O Sn O O Sn O O Sn O O Sn O O Sn O O Sn O O Sn O O Sn O O Sn O O Sn O O Sn O O Sn O O Sn O O Sn O O Sn O", "substrate_atoms": 126, "positions_from_the_learned_potential_A": [[-3.58, 1.65, 6.85], [-3.58, 7.45, 6.85], [-3.78, 4.55, 7.09], [-4.85, 9.1, 7.81], [-2.8, 6.09, 7.84], [-2.8, 3.01, 7.84], [-1.55, 4.55, 8.3], [-1.47, 7.34, 8.76], [-1.47, 1.75, 8.76], [-3.66, 6.2, 9.6], [-3.66, 2.9, 9.6], [-3.59, 9.1, 9.78], [-5.08, 4.55, 10.46], [-2.49, 1.52, 10.46], [-2.49, 7.57, 10.46], [-1.39, 9.1, 11.13], [-1.4, 2.87, 11.44], [-1.4, 6.22, 11.44], [-3.59, 1.67, 12.13], [-3.59, 7.42, 12.13], [-3.59, 4.55, 12.4], [-4.99, 9.1, 13.1], [-2.49, 6.07, 13.1], [-2.49, 3.03, 13.1], [-1.4, 4.55, 13.79], [-1.4, 7.42, 14.06], [-1.4, 1.67, 14.06], [-3.59, 6.22, 14.76], [-3.59, 2.88, 14.76], [-3.59, 9.1, 15.03], [-4.99, 4.55, 15.72], [-2.49, 1.52, 15.72], [-2.49, 7.58, 15.72], [-1.4, 9.1, 16.42], [-1.4, 2.88, 16.69], [-1.4, 6.22, 16.69], [-3.59, 1.67, 17.38], [-3.59, 7.42, 17.38], [-3.59, 4.55, 17.66], [-4.99, 9.1, 18.35], [-2.49, 6.07, 18.35], [-2.49, 3.03, 18.35], [-1.4, 4.55, 19.04], [-1.4, 7.43, 19.31], [-1.41, 1.63, 19.25], [-3.59, 6.2, 20.0], [-3.6, 2.84, 19.97], [-3.58, 9.08, 20.24], [-5.03, 4.45, 20.92], [-2.49, 1.48, 20.9], [-2.51, 7.56, 20.96], [-1.44, 0.01, 21.69], [-1.35, 2.89, 21.75], [-1.42, 6.33, 22.03], [-3.6, 1.8, 22.53], [-3.68, 7.49, 22.57], [-3.65, 4.64, 22.73], [-4.88, 0.13, 23.58], [-2.68, 6.17, 23.65], [-2.45, 3.2, 23.32], [-1.49, 4.66, 24.1], [-1.92, 7.61, 24.73], [-1.62, 1.97, 24.47], [-8.57, 1.65, 6.85], [-8.57, 7.45, 6.85], [-8.77, 4.55, 7.09], [-9.84, 9.1, 7.81], [-7.79, 6.09, 7.84], [-7.79, 3.01, 7.84], [-6.54, 4.55, 8.3], [-6.46, 7.34, 8.76], [-6.46, 1.75, 8.76], [-8.65, 6.2, 9.6], [-8.65, 2.9, 9.6], [-8.58, 9.1, 9.78], [-0.09, 4.55, 10.46], [-7.48, 1.52, 10.46], [-7.48, 7.57, 10.46], [-6.38, 9.1, 11.13], [-6.39, 2.87, 11.44], [-6.39, 6.22, 11.44], [-8.58, 1.67, 12.13], [-8.58, 7.42, 12.13], [-8.58, 4.55, 12.4], [0.0, 9.1, 13.1], [-7.48, 6.07, 13.1], [-7.48, 3.03, 13.1], [-6.39, 4.55, 13.79], [-6.39, 7.42, 14.06], [-6.39, 1.67, 14.06], [-8.58, 6.22, 14.76], [-8.58, 2.88, 14.76], [-8.58, 9.1, 15.03], [0.0, 4.55, 15.72], [-7.48, 1.52, 15.72], [-7.48, 7.58, 15.72], [-6.39, 9.1, 16.42], [-6.39, 2.88, 16.69], [-6.39, 6.22, 16.69], [-8.58, 1.67, 17.38], [-8.58, 7.42, 17.38], [-8.58, 4.55, 17.66], [0.0, 9.1, 18.35], [-7.48, 6.07, 18.35], [-7.48, 3.03, 18.35], [-6.39, 4.55, 19.04], [-6.41, 7.44, 19.31], [-6.42, 1.65, 19.32], [-8.54, 6.22, 20.07], [-8.57, 2.88, 20.04], [-8.59, 9.04, 20.39], [-9.88, 4.63, 21.13], [-7.49, 1.49, 21.02], [-7.42, 7.55, 21.06], [-6.32, 9.09, 21.65], [-6.34, 2.75, 21.98], [-6.21, 6.21, 21.86], [-8.5, 1.6, 22.75], [-8.26, 7.4, 22.92], [-8.29, 4.59, 22.94], [-0.17, 0.02, 23.68], [-7.02, 5.97, 23.66], [-7.36, 2.97, 23.73], [-5.97, 4.33, 24.09], [-5.7, 7.26, 24.52], [-6.32, 1.6, 24.81], [-2.05, 8.02, 44.35], [-3.72, 8.62, 43.35], [-2.05, 0.6, 42.49], [-3.72, 7.36, 41.78], [-2.05, 6.42, 40.91], [-3.72, 0.96, 40.02], [-2.05, 7.79, 39.42], [-3.72, 8.69, 38.52], [-2.05, 0.49, 37.62], [-3.72, 7.31, 37.04], [-2.05, 6.41, 36.13], [-3.72, 0.97, 35.22], [-2.05, 7.79, 34.64], [-3.72, 8.69, 33.73], [-2.05, 0.49, 32.83], [-3.72, 7.31, 32.25], [-2.05, 6.41, 31.34], [-3.73, 0.96, 30.43], [-2.08, 7.82, 29.9], [-3.73, 8.66, 28.95], [-2.09, 0.49, 28.11], [-3.74, 7.34, 27.37], [-1.95, 6.51, 26.54], [-3.8, 0.86, 25.62], [-2.05, 3.47, 44.35], [-3.72, 4.07, 43.35], [-2.05, 5.15, 42.49], [-3.72, 2.81, 41.78], [-2.05, 1.87, 40.91], [-3.72, 5.51, 40.02], [-2.05, 3.24, 39.42], [-3.72, 4.14, 38.52], [-2.05, 5.03, 37.62], [-3.72, 2.76, 37.04], [-2.05, 1.86, 36.13], [-3.72, 5.52, 35.22], [-2.05, 3.24, 34.64], [-3.72, 4.14, 33.73], [-2.05, 5.03, 32.83], [-3.72, 2.76, 32.25], [-2.05, 1.86, 31.34], [-3.73, 5.53, 30.39], [-2.09, 3.25, 29.84], [-3.7, 4.17, 28.85], [-2.05, 5.12, 28.05], [-3.63, 2.86, 27.26], [-2.02, 1.55, 26.4], [-3.59, 5.68, 25.43], [-5.38, 8.02, 44.35], [-7.04, 8.62, 43.35], [-5.38, 0.6, 42.49], [-7.04, 7.36, 41.78], [-5.38, 6.42, 40.91], [-7.04, 0.96, 40.02], [-5.38, 7.79, 39.42], [-7.04, 8.69, 38.52], [-5.38, 0.49, 37.62], [-7.04, 7.31, 37.04], [-5.38, 6.41, 36.13], [-7.04, 0.97, 35.22], [-5.38, 7.79, 34.64], [-7.04, 8.69, 33.73], [-5.38, 0.49, 32.83], [-7.04, 7.31, 32.25], [-5.38, 6.41, 31.34], [-7.02, 0.98, 30.46], [-5.38, 7.78, 29.84], [-7.02, 8.71, 28.98], [-5.38, 0.5, 28.05], [-7.03, 7.43, 27.4], [-5.37, 6.44, 26.37], [-8.69, 3.05, 25.11], [-5.38, 3.47, 44.35], [-7.04, 4.07, 43.35], [-5.38, 5.15, 42.49], [-7.04, 2.81, 41.78], [-5.38, 1.87, 40.91], [-7.04, 5.51, 40.02], [-5.38, 3.24, 39.42], [-7.04, 4.14, 38.52], [-5.38, 5.03, 37.62], [-7.04, 2.76, 37.04], [-5.38, 1.86, 36.13], [-7.04, 5.52, 35.22], [-5.38, 3.24, 34.64], [-7.04, 4.14, 33.73], [-5.38, 5.03, 32.83], [-7.04, 2.76, 32.25], [-5.38, 1.86, 31.34], [-7.03, 5.5, 30.41], [-5.34, 3.23, 29.77], [-7.01, 4.08, 28.93], [-5.41, 5.02, 27.86], [-6.99, 2.68, 27.38], [-5.27, 1.87, 26.55], [-7.35, 5.72, 25.61], [-8.71, 8.02, 44.35], [-0.39, 8.62, 43.35], [-8.7, 0.6, 42.49], [-0.39, 7.36, 41.78], [-8.71, 6.42, 40.91], [-0.39, 0.96, 40.02], [-8.71, 7.79, 39.42], [-0.39, 8.69, 38.52], [-8.71, 0.49, 37.62], [-0.39, 7.31, 37.04], [-8.71, 6.41, 36.13], [-0.39, 0.97, 35.22], [-8.71, 7.79, 34.64], [-0.39, 8.69, 33.73], [-8.71, 0.49, 32.83], [-0.39, 7.31, 32.25], [-8.71, 6.41, 31.34], [-0.4, 0.99, 30.48], [-8.68, 7.8, 29.86], [-0.4, 8.75, 29.03], [-8.66, 0.58, 28.18], [-0.4, 7.37, 27.66], [-8.75, 6.45, 26.82], [-0.17, 0.57, 25.92], [-8.71, 3.47, 44.35], [-0.39, 4.07, 43.35], [-8.7, 5.15, 42.49], [-0.39, 2.81, 41.78], [-8.71, 1.87, 40.91], [-0.39, 5.51, 40.02], [-8.71, 3.24, 39.42], [-0.39, 4.14, 38.52], [-8.71, 5.03, 37.62], [-0.39, 2.76, 37.04], [-8.71, 1.86, 36.13], [-0.39, 5.52, 35.22], [-8.71, 3.24, 34.64], [-0.39, 4.14, 33.73], [-8.71, 5.03, 32.83], [-0.39, 2.76, 32.25], [-8.71, 1.86, 31.34], [-0.39, 5.51, 30.43], [-8.71, 3.18, 29.8], [-0.44, 4.12, 28.94], [-8.68, 4.95, 28.12], [-0.55, 2.77, 27.42], [-8.85, 1.92, 26.68], [-0.24, 5.78, 25.76]], "relaxed_positions_A": [[-3.58, 1.65, 6.85], [-3.58, 7.45, 6.85], [-3.78, 4.55, 7.09], [-4.85, 9.1, 7.81], [-2.8, 6.09, 7.84], [-2.8, 3.01, 7.84], [-1.55, 4.55, 8.3], [-1.47, 7.34, 8.76], [-1.47, 1.75, 8.76], [-3.66, 6.2, 9.6], [-3.66, 2.9, 9.6], [-3.59, 9.1, 9.78], [-5.08, 4.55, 10.46], [-2.49, 1.52, 10.46], [-2.49, 7.57, 10.46], [-1.39, 9.1, 11.13], [-1.4, 2.87, 11.44], [-1.4, 6.22, 11.44], [-3.59, 1.67, 12.13], [-3.59, 7.42, 12.13], [-3.59, 4.55, 12.4], [-4.99, 9.1, 13.1], [-2.49, 6.07, 13.1], [-2.49, 3.03, 13.1], [-1.4, 4.55, 13.79], [-1.4, 7.42, 14.06], [-1.4, 1.67, 14.06], [-3.59, 6.22, 14.76], [-3.59, 2.88, 14.76], [-3.59, 9.1, 15.03], [-4.99, 4.55, 15.72], [-2.49, 1.52, 15.72], [-2.49, 7.58, 15.72], [-1.4, 9.1, 16.42], [-1.4, 2.88, 16.69], [-1.4, 6.22, 16.69], [-3.59, 1.67, 17.38], [-3.59, 7.42, 17.38], [-3.59, 4.55, 17.66], [-4.99, 9.1, 18.35], [-2.49, 6.07, 18.35], [-2.49, 3.03, 18.35], [-1.4, 4.55, 19.04], [-1.4, 7.43, 19.31], [-1.41, 1.63, 19.25], [-3.58, 6.21, 20.0], [-3.59, 2.84, 19.97], [-3.59, 9.08, 20.24], [-5.03, 4.45, 20.9], [-2.49, 1.48, 20.89], [-2.51, 7.57, 20.95], [-1.44, 0.02, 21.68], [-1.34, 2.88, 21.75], [-1.41, 6.35, 22.01], [-3.58, 1.8, 22.52], [-3.66, 7.49, 22.57], [-3.65, 4.64, 22.74], [-4.88, 0.13, 23.56], [-2.65, 6.17, 23.62], [-2.44, 3.21, 23.3], [-1.45, 4.66, 24.03], [-1.85, 7.58, 24.72], [-1.63, 1.99, 24.48], [-8.57, 1.65, 6.85], [-8.57, 7.45, 6.85], [-8.77, 4.55, 7.09], [-9.84, 9.1, 7.81], [-7.79, 6.09, 7.84], [-7.79, 3.01, 7.84], [-6.54, 4.55, 8.3], [-6.46, 7.34, 8.76], [-6.46, 1.75, 8.76], [-8.65, 6.2, 9.6], [-8.65, 2.9, 9.6], [-8.58, 9.1, 9.78], [-0.09, 4.55, 10.46], [-7.48, 1.52, 10.46], [-7.48, 7.57, 10.46], [-6.38, 9.1, 11.13], [-6.39, 2.87, 11.44], [-6.39, 6.22, 11.44], [-8.58, 1.67, 12.13], [-8.58, 7.42, 12.13], [-8.58, 4.55, 12.4], [0.0, 9.1, 13.1], [-7.48, 6.07, 13.1], [-7.48, 3.03, 13.1], [-6.39, 4.55, 13.79], [-6.39, 7.42, 14.06], [-6.39, 1.67, 14.06], [-8.58, 6.22, 14.76], [-8.58, 2.88, 14.76], [-8.58, 9.1, 15.03], [0.0, 4.55, 15.72], [-7.48, 1.52, 15.72], [-7.48, 7.58, 15.72], [-6.39, 9.1, 16.42], [-6.39, 2.88, 16.69], [-6.39, 6.22, 16.69], [-8.58, 1.67, 17.38], [-8.58, 7.42, 17.38], [-8.58, 4.55, 17.66], [0.0, 9.1, 18.35], [-7.48, 6.07, 18.35], [-7.48, 3.03, 18.35], [-6.39, 4.55, 19.04], [-6.41, 7.43, 19.31], [-6.42, 1.66, 19.32], [-8.54, 6.22, 20.07], [-8.56, 2.87, 20.04], [-8.59, 9.04, 20.39], [-9.88, 4.63, 21.11], [-7.49, 1.49, 21.01], [-7.41, 7.55, 21.05], [-6.32, 9.09, 21.65], [-6.33, 2.74, 21.98], [-6.21, 6.21, 21.85], [-8.49, 1.6, 22.74], [-8.26, 7.39, 22.91], [-8.29, 4.59, 22.93], [-0.15, 0.01, 23.65], [-7.02, 5.97, 23.64], [-7.36, 2.97, 23.71], [-5.98, 4.33, 24.1], [-5.71, 7.26, 24.52], [-6.32, 1.6, 24.8], [-2.07, 8.02, 44.33], [-3.73, 8.62, 43.33], [-2.07, 0.6, 42.47], [-3.73, 7.36, 41.76], [-2.07, 6.42, 40.89], [-3.73, 0.96, 40.0], [-2.07, 7.79, 39.4], [-3.73, 8.69, 38.51], [-2.07, 0.49, 37.6], [-3.73, 7.31, 37.02], [-2.07, 6.41, 36.11], [-3.73, 0.97, 35.2], [-2.07, 7.79, 34.62], [-3.73, 8.69, 33.71], [-2.07, 0.49, 32.81], [-3.73, 7.31, 32.23], [-2.07, 6.41, 31.32], [-3.74, 0.96, 30.42], [-2.08, 7.82, 29.88], [-3.74, 8.66, 28.93], [-2.11, 0.5, 28.09], [-3.75, 7.34, 27.36], [-1.97, 6.5, 26.53], [-3.8, 0.84, 25.62], [-2.07, 3.47, 44.33], [-3.73, 4.07, 43.33], [-2.07, 5.15, 42.47], [-3.73, 2.81, 41.76], [-2.07, 1.87, 40.89], [-3.73, 5.51, 40.0], [-2.07, 3.24, 39.4], [-3.73, 4.14, 38.51], [-2.07, 5.04, 37.6], [-3.73, 2.76, 37.02], [-2.07, 1.86, 36.11], [-3.73, 5.52, 35.2], [-2.07, 3.24, 34.62], [-3.73, 4.14, 33.71], [-2.07, 5.04, 32.81], [-3.73, 2.76, 32.23], [-2.07, 1.86, 31.32], [-3.75, 5.52, 30.38], [-2.1, 3.24, 29.82], [-3.72, 4.17, 28.84], [-2.08, 5.13, 28.06], [-3.65, 2.88, 27.24], [-2.03, 1.55, 26.39], [-3.58, 5.68, 25.4], [-5.39, 8.02, 44.33], [-7.06, 8.62, 43.33], [-5.39, 0.6, 42.47], [-7.06, 7.36, 41.76], [-5.39, 6.42, 40.89], [-7.06, 0.96, 40.0], [-5.39, 7.79, 39.4], [-7.06, 8.69, 38.51], [-5.39, 0.49, 37.6], [-7.06, 7.31, 37.02], [-5.39, 6.41, 36.11], [-7.06, 0.97, 35.2], [-5.39, 7.79, 34.62], [-7.06, 8.69, 33.71], [-5.39, 0.49, 32.81], [-7.06, 7.31, 32.23], [-5.39, 6.41, 31.32], [-7.03, 0.97, 30.45], [-5.4, 7.78, 29.83], [-7.04, 8.71, 28.96], [-5.39, 0.51, 28.03], [-7.05, 7.43, 27.38], [-5.38, 6.43, 26.35], [-8.68, 3.05, 25.09], [-5.39, 3.47, 44.33], [-7.06, 4.07, 43.33], [-5.39, 5.15, 42.47], [-7.06, 2.81, 41.76], [-5.39, 1.87, 40.89], [-7.06, 5.51, 40.0], [-5.39, 3.24, 39.4], [-7.06, 4.14, 38.51], [-5.39, 5.04, 37.6], [-7.06, 2.76, 37.02], [-5.39, 1.86, 36.11], [-7.06, 5.52, 35.2], [-5.39, 3.24, 34.62], [-7.06, 4.14, 33.71], [-5.39, 5.04, 32.81], [-7.06, 2.76, 32.23], [-5.39, 1.86, 31.32], [-7.04, 5.49, 30.4], [-5.35, 3.23, 29.76], [-7.03, 4.08, 28.92], [-5.42, 5.03, 27.85], [-7.0, 2.68, 27.38], [-5.28, 1.87, 26.53], [-7.39, 5.72, 25.58], [-8.72, 8.02, 44.33], [-0.4, 8.62, 43.33], [-8.72, 0.6, 42.47], [-0.4, 7.36, 41.76], [-8.72, 6.42, 40.89], [-0.4, 0.96, 40.0], [-8.72, 7.79, 39.4], [-0.4, 8.69, 38.51], [-8.72, 0.49, 37.6], [-0.4, 7.31, 37.02], [-8.72, 6.41, 36.11], [-0.4, 0.97, 35.2], [-8.72, 7.79, 34.62], [-0.4, 8.69, 33.71], [-8.72, 0.49, 32.81], [-0.4, 7.31, 32.23], [-8.72, 6.41, 31.32], [-0.41, 0.98, 30.47], [-8.7, 7.8, 29.85], [-0.4, 8.76, 29.01], [-8.67, 0.59, 28.17], [-0.41, 7.4, 27.61], [-8.78, 6.44, 26.79], [-0.18, 0.57, 25.91], [-8.72, 3.47, 44.33], [-0.4, 4.07, 43.33], [-8.72, 5.15, 42.47], [-0.4, 2.81, 41.76], [-8.72, 1.87, 40.89], [-0.4, 5.51, 40.0], [-8.72, 3.24, 39.4], [-0.4, 4.14, 38.51], [-8.72, 5.04, 37.6], [-0.4, 2.76, 37.02], [-8.72, 1.86, 36.11], [-0.4, 5.52, 35.2], [-8.72, 3.24, 34.62], [-0.4, 4.14, 33.71], [-8.72, 5.04, 32.81], [-0.4, 2.76, 32.23], [-8.72, 1.86, 31.32], [-0.4, 5.5, 30.42], [-8.73, 3.18, 29.79], [-0.45, 4.13, 28.92], [-8.68, 4.99, 28.13], [-0.55, 2.77, 27.41], [-8.86, 1.92, 26.65], [-0.29, 5.63, 25.86]], "largest_force_eV_per_A": 0.053}, "notes_on_the_results": {"warnings": ["The joined cell has rearranged, moving an atom of O in SnO₂ by 2.7 Å, and another search could end elsewhere.", "The crystals have begun to react or mix, and the values include that. These atoms have lost at least half of their shortest bonds to their own crystal, and are bonded to the other: 1 O of SnO₂ (from Sn to Sb)."]}, "run_times": ["structure search with the learned potential PET-MAD and D3 (270 atoms): 849 s on 16 vCPUs (AMD EPYC).", "r²SCAN+rVV10 potentials and edges of a bulk crystal in our DFT code, 2 runs (6 to 9 atoms): 4 to 6 s each on 16 vCPUs (AMD EPYC, Intel Xeon).", "HSE06 band edges of a bulk crystal in our DFT code, 2 runs (6 to 9 atoms): 5 to 10 s each on 16 vCPUs (AMD EPYC).", "r²SCAN+rVV10 relaxation of a slab in our DFT code, 3 runs (126 to 270 atoms): 107 to 1,324 s each on 16 vCPUs (AMD EPYC).", "r²SCAN+rVV10 single point of a slab in our DFT code, 3 runs (126 to 270 atoms): 109 to 502 s each on 16 vCPUs (AMD EPYC)."]}